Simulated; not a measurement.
{"material": "Pm-3m LaPd₃(111) on P6₃/mmc InGaO₃(0001)", "family": "metals on semiconductors and insulators", "design": {"substrate": "InGaO3", "film": "LaPd3", "fit": 1}, "method": "One abrupt interface between two stoichiometric slabs in vacuum, at 0 K, with the film strained to the substrate. Each crystal was relaxed beforehand in r²SCAN+rVV10 in VASP. The learned potential PET-MAD ranked its faces and endings, and with D3 chose the arrangement, and but for a ferromagnet set the film's thinning and inner displacements and each slab's far face, which DFT holds as they are. r²SCAN+rVV10 in our DFT code (PAW, 480 eV, dipole correction) relaxed up to 6 Å on each side of the interface, and the same atoms of each slab alone, for up to three pairs of endings. The values are those of the pair with the highest work of separation less what its two cuts cost in the potential. Band edges are those of the unstrained bulk crystals in HSE06, plus any spin–orbit shift from r²SCAN in VASP, lined up by the atoms' potentials in each slab's middle, and followed to the interface along any field there.", "check_against_measurements": {"summary": "The barriers were compared with published measurements on 249 pairs, whatever face was measured and with a pair's two barriers related by its measured gap, and were 0.45 eV off for electrons and 0.53 for holes (root mean square), with the largest misses on wide gaps. Their differences between two substrates under one metal beat predicting none, though for electrons only narrowly without the gaps of over 5 eV, but those between two metals on one substrate didn't: they were 0.44 eV off against 0.38, though 70% of those measured at 0.2 eV or more had the right sign. The works were compared with those of 62 pairs, mostly from liquid drops on ceramics or glass and then raised by 28% (the median by which the solid metals' calculated surface energies exceed their liquids' measured surface tensions), and were 0.76 J/m² too high on average, most of all on nitrides, SiC and diamond, and their differences were worse than predicting none (1.04 against 0.54 J/m²). The dipole is unchecked. Where two metals' barriers were calculated to differ by 0.65 eV or more, the measured difference was typically a third of that, so a ranking of metals is the calculation's, and may not hold in real contacts. The 25 electron barriers that were calculated at 0.6 eV or less, with 1.5 eV or more for holes, were 0.5 eV too low on average. About a fifth of the library was added after this comparison: most of its magnets, ordered alloys and semimetals, every crystal of over 24 atoms, and those with Pr, Nd or a noble gas. Eleven electron barriers with those metals, seven of them Cr's, were then 0.77 eV off, or 0.43 without Cr on BN, which was 2.2 eV too low. Three more were stopped unfinished.", "properties": {"electron barrier": {"bar": "missed, with an error in a change of substrate of 0.63 eV, against a bar of 0.40 and 1.31 for predicting no change", "least_change_taken_as_resolved": "0.65 eV"}, "hole barrier": {"bar": "missed, with an error in a change of substrate of 0.80 eV, against a bar of 0.40 and 1.71 for predicting no change", "least_change_taken_as_resolved": "0.8 eV"}}, "failed": {"a barrier's change between two metals on one substrate": "an error of 0.44 eV, against a bar of 0.40 and 0.38 for predicting no change", "work of separation": "an error in a change of 1.04 J/m², against a bar of 0.45 and 0.54 for predicting no change"}}, "warnings": ["InGaO₃'s bare levels, and so the dipole, are those of its partly filled plane, and may be far from a real surface's.", "Nothing tests whether the two crystals would react, or whether this interface could be grown. Other faces, endings or oxygen contents can give very different values."], "caution": "Some of these results are doubtful; see the notes after them.", "substrate": {"formula": "InGaO3", "space_group": "P6_3/mmc", "lattice_lengths_A": [3.322, 3.322, 12.027], "face": "(0001)", "cells_in_the_ending": 2, "outer_planes_before_relaxing": "GaO, O₂ at 2.0 Å", "hse06_gap_eV": 3.3, "spin_orbit_coupling_included": true, "bare_ionisation_energy_eV": 8.01, "bare_electron_affinity_eV": 4.71}, "film": {"formula": "LaPd3", "space_group": "Pm-3m", "lattice_lengths_A": [4.184, 4.184, 4.184], "face": "(111)", "cells_in_the_ending": 1, "outer_planes_before_relaxing": "LaPd₃, LaPd₃ at 2.4 Å", "bare_work_function_eV": 3.52}, "fit": "2 cells of LaPd₃(111) on 6 of InGaO₃(0001), with [10-1] along [01-10], in 57.3 Å² and 130 atoms; the film is strained by −2.8% and −2.8% in the plane and +2.8% along its normal", "values": {"electron_barrier_eV": -0.05, "hole_barrier_eV": 3.35, "work_of_separation_J_per_m2": 2.38, "shortest_distance_across_A": 2.16, "interface_dipole_eV": -1.14}, "standard_errors": {"electron_barrier_eV": 0.2, "hole_barrier_eV": 0.2}, "definitions": {"electron_barrier_eV": "The substrate's conduction edge less the Fermi level.", "hole_barrier_eV": "The Fermi level less the substrate's valence edge.", "work_of_separation_J_per_m2": "The energy to part the interface into two relaxed slabs, with the film still strained.", "shortest_distance_across_A": "The shortest distance between an atom of the substrate and one of the film.", "interface_dipole_eV": "How far joining raises the film's levels against the substrate's, from where a common vacuum level puts them.", "standard_errors": "Rough allowances for tied endings, a field in a slab or charge in r²SCAN's bands. They aren't statistical, and leave out the method's own error."}, "search": ["the learned potential PET-MAD, with D3's dispersion, relaxed 32 placings, and has a work of separation of 2.09 J/m² for this one", "InGaO₃(0001) is made neutral by a partly filled outer plane, and ends, before relaxing and in 2 cells of its face, in GaO, O₂ at 2.0 Å", "LaPd₃ ends, before relaxing and in one cell of its face, in LaPd₃, LaPd₃ at 2.4 Å"], "other_endings": [], "bonding": "shortest distance across 2.16 Å (Pd–O, the film's atom first); contacts within 1.17 times their covalent radii and 0.7 Å of both atoms' shortest: Pd–O 1.7 per nm² at 2.16 Å, La–O 10.5 per nm² at 2.27–2.75 Å, Pd–Ga 8.7 per nm² at 2.43–2.73 Å", "structure": {"cell_A": [[-4.982, -2.877, 0.0], [4.982, -8.63, 0.0], [0.0, 0.0, 44.8]], "symbols": "Ga O O O In In O O Ga O Ga O O O In In O O Ga O Ga O O O In In O O O Ga Ga O O O In In O O Ga O Ga O O O In In O O Ga O Ga O O O In In O O O Ga Ga O O O In In O O Ga O Ga O O O In In O O Ga O Ga O O O In In O O O Ga La Pd Pd Pd La Pd Pd Pd La Pd Pd Pd La Pd Pd Pd La Pd Pd Pd La Pd Pd Pd La Pd Pd Pd La Pd Pd Pd La Pd Pd Pd La Pd Pd Pd", "substrate_atoms": 90, "positions_from_the_learned_potential_A": [[0.37, -7.46, 7.69], [-0.4, -5.99, 6.99], [1.62, -4.82, 9.56], [0.04, -7.65, 9.48], [3.28, -5.78, 10.51], [0.03, -5.73, 10.67], [-0.01, -3.84, 11.68], [-1.65, -6.7, 11.6], [-0.0, -3.84, 13.59], [-1.66, -8.63, 13.59], [-1.66, -6.71, 13.59], [-0.0, -5.75, 13.59], [-0.0, -3.84, 15.55], [-1.66, -6.71, 15.55], [-1.66, -8.63, 16.6], [-0.0, -5.75, 16.6], [1.66, -4.79, 17.65], [-0.0, -7.67, 17.65], [1.66, -4.79, 19.61], [-1.66, -8.63, 19.61], [-0.0, -7.67, 19.61], [-0.0, -5.75, 19.61], [1.64, -4.75, 21.65], [0.02, -7.65, 21.62], [-1.64, -8.61, 22.51], [0.05, -5.7, 22.75], [-0.09, -3.68, 23.71], [-1.54, -6.74, 23.76], [-1.47, -8.88, 26.08], [-1.65, -6.94, 25.67], [-1.29, -4.58, 7.69], [-2.06, -3.11, 6.99], [-0.04, -1.94, 9.56], [-1.62, -4.77, 9.48], [1.62, -2.9, 10.51], [-1.63, -2.86, 10.67], [3.31, -9.59, 11.68], [-3.31, -3.83, 11.6], [-1.66, -0.96, 13.59], [1.66, -2.88, 13.59], [-3.32, -3.84, 13.59], [-1.66, -2.88, 13.59], [-1.66, -0.96, 15.55], [-3.32, -3.84, 15.55], [1.66, -2.88, 16.6], [-1.66, -2.88, 16.6], [-0.0, -1.92, 17.65], [-1.66, -4.79, 17.65], [-0.0, -1.92, 19.61], [1.66, -2.88, 19.61], [-1.66, -4.79, 19.61], [-1.66, -2.88, 19.61], [-0.01, -1.95, 21.58], [-1.65, -4.84, 21.62], [-3.3, -5.71, 22.71], [-1.72, -2.88, 22.53], [3.1, -9.58, 23.72], [-3.34, -3.76, 23.74], [1.47, -4.38, 25.7], [-0.05, -3.31, 25.6], [-2.95, -1.71, 7.69], [1.26, -8.86, 6.99], [3.28, -7.69, 9.56], [1.7, -10.52, 9.48], [4.94, -8.65, 10.51], [1.69, -8.61, 10.67], [1.65, -6.72, 11.68], [0.01, -9.58, 11.6], [1.66, -6.71, 13.59], [0.0, 0.0, 13.59], [-0.0, -9.59, 13.59], [1.66, -8.63, 13.59], [1.66, -6.71, 15.55], [-0.0, -9.59, 15.55], [0.0, 0.0, 16.6], [1.66, -8.63, 16.6], [3.32, -7.67, 17.65], [1.66, -10.55, 17.65], [3.32, -7.67, 19.61], [0.0, 0.0, 19.61], [1.66, -10.55, 19.61], [1.66, -8.63, 19.61], [3.38, -7.66, 21.52], [1.59, -10.54, 21.56], [-0.03, -0.09, 22.57], [1.7, -8.61, 22.42], [1.83, -6.79, 23.65], [-0.25, -9.96, 23.92], [1.85, -8.31, 26.0], [3.12, -7.45, 24.97], [-0.39, -2.97, 37.81], [2.11, -4.4, 37.44], [-2.88, -4.43, 37.44], [-0.41, -5.85, 37.44], [1.27, -5.85, 35.05], [-1.21, -4.39, 35.1], [-1.21, -7.32, 35.1], [1.24, -2.98, 35.1], [-2.05, -5.86, 32.61], [0.44, -1.54, 32.61], [0.44, -4.42, 32.61], [-2.05, -2.98, 32.61], [-0.5, -2.96, 29.91], [2.13, -4.43, 30.16], [-2.92, -4.43, 30.12], [-0.26, -5.79, 30.32], [1.45, -6.08, 27.35], [-1.47, -4.14, 27.39], [-0.62, -1.41, 27.11], [1.41, -2.92, 27.85], [-0.39, -8.72, 37.81], [2.11, -10.16, 37.44], [2.1, -7.3, 37.44], [4.58, -8.73, 37.44], [-3.71, -2.98, 35.05], [3.77, -7.27, 35.1], [-1.21, -1.56, 35.1], [1.24, -8.73, 35.1], [2.93, -8.73, 32.61], [0.44, -7.3, 32.61], [0.44, -10.17, 32.61], [2.93, -5.86, 32.61], [-0.34, -8.75, 30.09], [2.0, -10.3, 30.27], [2.11, -7.25, 30.26], [4.57, -8.8, 29.99], [-3.32, -2.0, 25.63], [-0.42, -10.2, 27.68], [-1.15, -6.77, 28.04], [2.2, -8.88, 28.08]], "relaxed_positions_A": [[0.37, -7.46, 7.69], [-0.4, -5.99, 6.99], [1.62, -4.82, 9.56], [0.04, -7.65, 9.48], [3.28, -5.78, 10.51], [0.03, -5.73, 10.67], [-0.01, -3.84, 11.68], [-1.65, -6.7, 11.6], [0.0, -3.84, 13.59], [-1.66, -8.63, 13.59], [-1.66, -6.71, 13.59], [0.0, -5.75, 13.59], [0.0, -3.84, 15.55], [-1.66, -6.71, 15.55], [-1.66, -8.63, 16.6], [0.0, -5.75, 16.6], [1.66, -4.79, 17.65], [0.0, -7.67, 17.65], [1.66, -4.79, 19.61], [-1.66, -8.63, 19.61], [0.0, -7.67, 19.61], [0.0, -5.75, 19.61], [1.67, -4.79, 21.66], [0.0, -7.61, 21.58], [-1.61, -8.62, 22.61], [0.04, -5.76, 22.77], [-0.08, -3.76, 23.7], [-1.58, -6.76, 23.88], [-1.56, -8.98, 26.21], [-1.79, -7.06, 25.82], [-1.29, -4.58, 7.69], [-2.06, -3.11, 6.99], [-0.04, -1.94, 9.56], [-1.62, -4.77, 9.48], [1.62, -2.9, 10.51], [-1.63, -2.86, 10.67], [3.31, -9.59, 11.68], [-3.31, -3.83, 11.6], [-1.66, -0.96, 13.59], [1.66, -2.88, 13.59], [-3.32, -3.84, 13.59], [-1.66, -2.88, 13.59], [-1.66, -0.96, 15.55], [-3.32, -3.84, 15.55], [1.66, -2.88, 16.6], [-1.66, -2.88, 16.6], [0.0, -1.92, 17.65], [-1.66, -4.79, 17.65], [0.0, -1.92, 19.61], [1.66, -2.88, 19.61], [-1.66, -4.79, 19.61], [-1.66, -2.88, 19.61], [0.0, -1.98, 21.54], [-1.62, -4.88, 21.6], [-3.3, -5.72, 22.69], [-1.72, -2.91, 22.56], [3.28, -9.63, 23.56], [-3.36, -3.8, 23.66], [1.32, -4.63, 25.72], [-0.09, -3.44, 25.56], [-2.95, -1.71, 7.69], [1.26, -8.86, 6.99], [3.28, -7.69, 9.56], [1.7, -10.52, 9.48], [4.94, -8.65, 10.51], [1.69, -8.61, 10.67], [1.65, -6.72, 11.68], [0.01, -9.58, 11.6], [1.66, -6.71, 13.59], [0.0, 0.0, 13.59], [0.0, -9.59, 13.59], [1.66, -8.63, 13.59], [1.66, -6.71, 15.55], [0.0, -9.59, 15.55], [0.0, 0.0, 16.6], [1.66, -8.63, 16.6], [3.32, -7.67, 17.65], [1.66, -10.55, 17.65], [3.32, -7.67, 19.61], [0.0, 0.0, 19.61], [1.66, -10.55, 19.61], [1.66, -8.63, 19.61], [3.35, -7.65, 21.52], [1.64, -10.57, 21.5], [-0.0, -0.06, 22.55], [1.68, -8.66, 22.45], [1.81, -6.84, 23.7], [0.05, -9.62, 23.6], [0.9, -7.72, 26.31], [2.49, -7.48, 25.37], [-0.46, -2.95, 37.91], [2.04, -4.39, 37.54], [-2.94, -4.41, 37.54], [-0.47, -5.83, 37.54], [1.21, -5.84, 35.15], [-1.27, -4.37, 35.2], [-1.27, -7.3, 35.2], [1.18, -2.96, 35.2], [-2.12, -5.84, 32.71], [0.38, -1.52, 32.71], [0.38, -4.4, 32.71], [-2.12, -2.96, 32.71], [-0.47, -2.95, 29.91], [2.05, -4.47, 30.28], [-2.95, -4.4, 30.08], [-0.38, -5.89, 30.34], [1.07, -5.86, 27.6], [-1.79, -3.42, 27.29], [-1.31, -1.0, 25.68], [0.68, -1.98, 27.42], [-0.46, -8.71, 37.91], [2.04, -10.14, 37.54], [2.04, -7.29, 37.54], [4.51, -8.71, 37.54], [-3.78, -2.96, 35.15], [3.71, -7.25, 35.2], [-1.27, -1.55, 35.2], [1.18, -8.71, 35.2], [2.87, -8.72, 32.71], [0.38, -7.28, 32.71], [0.38, -10.15, 32.71], [2.87, -5.84, 32.71], [-0.45, -8.78, 29.86], [2.02, -10.22, 30.47], [2.06, -7.34, 30.21], [4.61, -8.74, 30.48], [-4.35, -1.4, 25.82], [0.9, -10.99, 28.25], [-1.9, -6.02, 28.08], [3.22, -9.21, 28.23]], "largest_force_eV_per_A": 0.025}, "notes_on_the_results": {"known_limit": "The crystals have begun to react or mix, which the values include, where atoms have lost at least half of their shortest bonds to their own crystal and are bonded to the other: 1 O of InGaO₃ (from Ga to La). Against measurements of liquid metals on crystals with a gap, this method's works of separation did worse than predicting no change. They are those of ideal, clean faces, and can be many times the measured ones, above all on diamond, SiC and nitrides.", "warnings": ["The Fermi level has reached r²SCAN's own conduction band, whose carriers hold it back, so the barriers are less sure. The edges are read just behind the relaxed atoms.", "A negative barrier's size isn't reliable, since the edges were corrected after the charge had settled, and the k-mesh misses the band's extremum. It means that there is little or no barrier, and that the other is about the gap.", "The interface has rearranged, moving an atom of O in InGaO₃ by 4.2 Å and an atom of La in LaPd₃ by 2.5 Å. The work includes that, and another search could end elsewhere."]}, "run_times": ["structure search with the learned potential PET-MAD and D3 (130 atoms): 486 s on 16 vCPUs (AMD EPYC).", "r²SCAN+rVV10 potentials and edges of a bulk crystal in our DFT code (10 atoms): 6 s on 16 vCPUs (AMD EPYC).", "HSE06 band edges of a bulk crystal in our DFT code (10 atoms): 8 s on 16 vCPUs (AMD EPYC).", "r²SCAN+rVV10 relaxation of a slab in our DFT code, 3 runs (40 to 130 atoms): 35 to 856 s each on 16 vCPUs (AMD EPYC, Intel Xeon).", "r²SCAN+rVV10 single point of a slab in our DFT code, 3 runs (40 to 130 atoms): 29 to 377 s each on 16 vCPUs (AMD EPYC)."]}